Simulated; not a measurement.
{"material": "P4/mmm PdHg(101) on Cmc2₁ Mg₂PN₃(100)", "family": "metals on semiconductors and insulators", "design": {"substrate": "Mg2PN3", "film": "PdHg", "fit": 1}, "method": "One abrupt interface between two stoichiometric slabs in vacuum, at 0 K, with the film strained to the substrate. Indices are on the axes of each space group's standard setting. Each crystal was relaxed beforehand in r²SCAN+rVV10 in VASP. The learned potential PET-MAD ranked its faces and endings, and with D3 chose the arrangement, and but for magnetic metals and some other magnets set the film's thinning and inner displacements and each slab's far face, which DFT holds as they are. r²SCAN+rVV10 in our DFT code (PAW, 480 eV, dipole correction) relaxed up to 6 Å on each side of the interface, and the same atoms of each slab alone, for up to three pairs of endings. The values are those of the pair with the highest work of separation less the cost of its two cuts, which is the potential's less what the bare slabs gain in DFT. Band edges are those of the unstrained bulk crystals in HSE06, plus any spin–orbit shift from r²SCAN in VASP, lined up by the atoms' potentials in each slab's middle, and followed to the interface along any field there.", "check_against_measurements": {"summary": "The barriers were compared with published measurements on 249 pairs, whatever face was measured and with a pair's two barriers related by its measured gap, and were 0.45 eV off for electrons and 0.53 for holes (root mean square), with the largest misses on wide gaps. Their differences between two substrates under one metal beat predicting none, though for electrons only narrowly without the gaps of over 5 eV, but those between two metals on one substrate didn't: they were 0.44 eV off against 0.38, though 70% of those measured at 0.2 eV or more had the right sign. The works were compared with those of 62 pairs, mostly from liquid drops on ceramics or glass and then raised by 28% (the median by which the solid metals' calculated surface energies exceed their liquids' measured surface tensions), and were 0.76 J/m² too high on average, most of all on nitrides, SiC and diamond, and their differences were worse than predicting none (1.04 against 0.54 J/m²). The dipole is unchecked. Where two metals' barriers were calculated to differ by 0.65 eV or more, the measured difference was typically a third of that, so a ranking of metals is the calculation's, and may not hold in real contacts. The 25 electron barriers that were calculated at 0.6 eV or less, with 1.5 eV or more for holes, were 0.5 eV too low on average. About a fifth of the library was added after this comparison: most of its magnets, ordered alloys and semimetals, every crystal of over 24 atoms, and those with Pr, Nd or a noble gas. Eleven electron barriers with those metals, seven of them Cr's, were then 0.77 eV off, or 0.43 without Cr on BN, which was 2.2 eV too low. Three more were stopped unfinished.", "properties": {"electron barrier": {"bar": "missed, with an error in a change of substrate of 0.63 eV, against a bar of 0.40 and 1.31 for predicting no change", "least_change_taken_as_resolved": "0.65 eV"}, "hole barrier": {"bar": "missed, with an error in a change of substrate of 0.80 eV, against a bar of 0.40 and 1.71 for predicting no change", "least_change_taken_as_resolved": "0.8 eV"}}, "failed": {"a barrier's change between two metals on one substrate": "an error of 0.44 eV, against a bar of 0.40 and 0.38 for predicting no change", "work of separation": "an error in a change of 1.04 J/m², against a bar of 0.45 and 0.54 for predicting no change"}}, "known_limit": "Against measurements of liquid metals on crystals with a gap, this method's works of separation did worse than predicting no change. They are those of ideal, clean faces, and can be many times the measured ones, above all on diamond, SiC and nitrides.", "warnings": ["Nothing tests how far the two crystals would react in time, or whether this interface could be grown. Other faces, endings or oxygen contents can give very different values."], "substrate": {"formula": "Mg2PN3", "space_group": "Cmc2_1", "lattice_lengths_A": [9.699, 5.637, 4.687], "face": "(100)", "cells_in_the_ending": 1, "outer_planes_before_relaxing": "Mg₂N₂, P₂N₂ at 1.6 Å, Mg₂N₂ at 3.1 Å", "on_the_relaxed_bare_face": "each element's outermost atom lies at a depth of 0.0 Å for Mg, 0.1 Å for N and 1.5 Å for P", "hse06_gap_eV": 5.15, "r2scan_rvv10_gap_without_spin_orbit_coupling_eV": 4.32, "spin_orbit_coupling_included": false, "bare_ionisation_energy_eV": 4.45, "bare_electron_affinity_eV": -0.7}, "film": {"formula": "PdHg", "space_group": "P4/mmm", "lattice_lengths_A": [3.03, 3.03, 3.791], "face": "(101)", "cells_in_the_ending": 1, "outer_planes_before_relaxing": "PdHg, PdHg at 2.4 Å", "on_the_relaxed_bare_face": "each element's outermost atom lies at a depth of 0.0 Å for Hg and 0.3 Å for Pd", "note": "The lattice lengths are the unstrained crystal's, and the bare levels the strained film's.", "bare_work_function_eV": 4.7}, "fit": "7 cells of PdHg(101) on 4 of Mg₂PN₃(100), with [1-1-1] along [010], in 105.7 Å² and 262 atoms; the film is strained by +4.3% and −1.5% in the plane and −1.4% along its normal", "values": {"electron_barrier_eV": 3.75, "hole_barrier_eV": 1.4, "work_of_separation_J_per_m2": 0.99, "shortest_distance_across_A": 2.17, "interface_dipole_eV": 1.65}, "standard_errors": {}, "definitions": {"electron_barrier_eV": "The substrate's conduction edge less the Fermi level.", "hole_barrier_eV": "The Fermi level less the substrate's valence edge.", "work_of_separation_J_per_m2": "The energy to part the interface into two relaxed slabs, with the film still strained.", "shortest_distance_across_A": "The shortest distance between an atom of the substrate and one of the film.", "interface_dipole_eV": "How far joining raises the film's levels against the substrate's, from where a common vacuum level puts them."}, "search": ["the learned potential PET-MAD, with D3's dispersion, relaxed 32 placings, and has a work of separation of 0.98 J/m² for this one", "Mg₂PN₃ ends, before relaxing and in one cell of its face, in Mg₂N₂, P₂N₂ at 1.6 Å, Mg₂N₂ at 3.1 Å", "PdHg ends, before relaxing and in one cell of its face, in PdHg, PdHg at 2.4 Å", "PdHg's (101) is (111) on the fcc-like axes that are often used for it"], "other_endings": [], "bonding": "shortest distance across 2.17 Å (Pd–N, the film's atom first); contacts within 1.17 times their covalent radii and 0.7 Å of both atoms' shortest: Pd–N 1.9 per nm² at 2.17–2.29 Å, Pd–Mg 5.7 per nm² at 2.66–3.15 Å, Hg–Mg 7.6 per nm² at 2.73–3.15 Å", "structure": {"cell_A": [[0.0, 5.637, 0.0], [-18.746, 0.0, 0.0], [0.0, 0.0, 43.2]], "symbols": "Mg Mg N N P P N N N N Mg Mg Mg Mg N N P P N N N N Mg Mg Mg Mg N N P P N N N N Mg Mg Mg Mg N N P P N N N N Mg Mg Mg Mg N N P P N N N N Mg Mg Mg Mg N N P P N N N N Mg Mg Mg Mg N N P P N N N N Mg Mg Mg Mg N N P P N N N N Mg Mg Mg Mg N N P P N N N N Mg Mg Mg Mg N N P P N N N N Mg Mg Mg Mg N N P P N N N N Mg Mg Mg Mg N N P P N N N N Mg Mg Mg Mg N N P P N N N N Mg Mg Mg Mg N N P P N N N N Mg Mg Mg Mg N N P P N N N N Mg Mg Mg Mg N N P P N N N N Mg Mg Pd Hg Pd Hg Pd Hg Pd Hg Pd Hg Pd Hg Pd Hg Pd Hg Pd Hg Pd Hg Pd Hg Pd Hg Pd Hg Pd Hg Pd Hg Pd Hg Pd Hg Pd Hg Pd Hg Pd Hg Pd Hg Pd Hg Pd Hg Pd Hg Pd Hg Pd Hg Pd Hg Pd Hg Pd Hg Pd Hg Pd Hg Pd Hg Pd Hg Pd Hg Pd Hg", "substrate_atoms": 192, "positions_from_the_learned_potential_A": [[-11.68, 1.9, 6.84], [-9.34, 3.74, 6.84], [-9.59, 1.73, 6.94], [-11.93, 3.91, 6.94], [-11.61, 4.71, 8.31], [-13.96, 0.93, 8.31], [-9.95, 5.02, 8.34], [-12.29, 0.61, 8.33], [-11.95, 3.92, 9.7], [-9.6, 1.71, 9.7], [-9.38, 3.76, 9.93], [-11.73, 1.88, 9.93], [-11.72, 4.7, 11.6], [-9.38, 0.94, 11.6], [-9.61, 4.53, 11.82], [-11.95, 1.11, 11.82], [-11.62, 1.91, 13.19], [-13.96, 3.73, 13.19], [-9.95, 2.2, 13.19], [-12.3, 3.44, 13.19], [-11.95, 1.11, 14.55], [-9.61, 4.53, 14.55], [-9.38, 0.94, 14.77], [-11.72, 4.7, 14.77], [-11.72, 1.88, 16.45], [-9.38, 3.75, 16.45], [-9.61, 1.71, 16.67], [-11.95, 3.93, 16.67], [-11.62, 4.72, 18.04], [-13.96, 0.91, 18.04], [-9.95, 5.02, 18.04], [-12.3, 0.62, 18.04], [-11.95, 3.93, 19.4], [-9.61, 1.71, 19.4], [-9.38, 3.75, 19.61], [-11.71, 1.89, 19.61], [-11.73, 4.69, 21.31], [-9.41, 0.92, 21.33], [-9.64, 4.5, 21.47], [-11.91, 1.12, 21.48], [-11.62, 1.88, 22.9], [-13.95, 3.71, 22.9], [-9.96, 2.2, 22.92], [-12.29, 3.43, 22.89], [-12.03, 1.03, 24.19], [-9.56, 4.61, 24.18], [-9.39, 1.01, 24.55], [-11.68, 4.69, 24.47], [-6.99, 1.9, 6.84], [-4.65, 3.74, 6.84], [-4.9, 1.73, 6.94], [-7.24, 3.91, 6.94], [-6.93, 4.71, 8.31], [-9.27, 0.93, 8.31], [-5.26, 5.02, 8.34], [-7.6, 0.61, 8.33], [-7.26, 3.92, 9.7], [-4.92, 1.71, 9.7], [-4.7, 3.76, 9.93], [-7.04, 1.88, 9.93], [-7.04, 4.7, 11.6], [-4.69, 0.94, 11.6], [-4.92, 4.53, 11.82], [-7.27, 1.11, 11.82], [-6.93, 1.91, 13.19], [-9.27, 3.73, 13.19], [-5.27, 2.2, 13.19], [-7.61, 3.44, 13.19], [-7.27, 1.11, 14.55], [-4.92, 4.53, 14.55], [-4.69, 0.94, 14.77], [-7.04, 4.7, 14.77], [-7.04, 1.88, 16.45], [-4.69, 3.75, 16.45], [-4.92, 1.71, 16.67], [-7.27, 3.93, 16.67], [-6.93, 4.72, 18.04], [-9.27, 0.91, 18.04], [-5.27, 5.02, 18.04], [-7.61, 0.62, 18.04], [-7.27, 3.93, 19.4], [-4.92, 1.71, 19.4], [-4.7, 3.76, 19.64], [-7.05, 1.87, 19.63], [-7.03, 4.7, 21.31], [-4.66, 0.94, 21.31], [-4.9, 4.55, 21.56], [-7.3, 1.08, 21.5], [-6.96, 1.88, 22.87], [-9.28, 3.74, 22.86], [-5.29, 2.18, 22.84], [-7.63, 3.42, 22.82], [-7.27, 1.09, 24.23], [-5.11, 4.49, 24.28], [-4.82, 0.89, 24.44], [-7.22, 4.67, 24.45], [-2.31, 1.9, 6.84], [-18.71, 3.74, 6.84], [-0.22, 1.73, 6.94], [-2.56, 3.91, 6.94], [-2.24, 4.71, 8.31], [-4.58, 0.93, 8.31], [-0.57, 5.02, 8.34], [-2.92, 0.61, 8.33], [-2.58, 3.92, 9.7], [-0.23, 1.71, 9.7], [-0.01, 3.76, 9.93], [-2.35, 1.88, 9.93], [-2.35, 4.7, 11.6], [-0.01, 0.94, 11.6], [-0.24, 4.53, 11.82], [-2.58, 1.11, 11.82], [-2.24, 1.91, 13.19], [-4.59, 3.73, 13.19], [-0.58, 2.2, 13.19], [-2.92, 3.44, 13.19], [-2.58, 1.11, 14.55], [-0.24, 4.53, 14.55], [-0.01, 0.94, 14.77], [-2.35, 4.7, 14.77], [-2.35, 1.88, 16.45], [-0.01, 3.75, 16.45], [-0.24, 1.71, 16.67], [-2.58, 3.93, 16.67], [-2.24, 4.72, 18.04], [-4.59, 0.91, 18.04], [-0.58, 5.02, 18.04], [-2.92, 0.62, 18.04], [-2.58, 3.93, 19.4], [-0.24, 1.71, 19.4], [-0.01, 3.75, 19.62], [-2.34, 1.88, 19.63], [-2.39, 4.69, 21.35], [-0.07, 0.93, 21.35], [-0.27, 4.48, 21.51], [-2.54, 1.14, 21.53], [-2.28, 1.91, 22.95], [-4.63, 3.71, 22.94], [-0.6, 2.2, 23.01], [-2.95, 3.46, 22.98], [-2.76, 1.06, 24.23], [-0.19, 4.64, 24.2], [-18.55, 1.01, 24.57], [-2.26, 4.75, 24.51], [-16.37, 1.9, 6.84], [-14.02, 3.74, 6.84], [-14.28, 1.73, 6.94], [-16.62, 3.91, 6.94], [-16.3, 4.71, 8.31], [-18.64, 0.93, 8.31], [-14.63, 5.02, 8.34], [-16.98, 0.61, 8.33], [-16.64, 3.92, 9.7], [-14.29, 1.71, 9.7], [-14.07, 3.76, 9.93], [-16.41, 1.88, 9.93], [-16.41, 4.7, 11.6], [-14.07, 0.94, 11.6], [-14.3, 4.53, 11.82], [-16.64, 1.11, 11.82], [-16.3, 1.91, 13.19], [-18.65, 3.73, 13.19], [-14.64, 2.2, 13.19], [-16.98, 3.44, 13.19], [-16.64, 1.11, 14.55], [-14.3, 4.53, 14.55], [-14.07, 0.94, 14.77], [-16.41, 4.7, 14.77], [-16.41, 1.88, 16.45], [-14.07, 3.75, 16.45], [-14.3, 1.71, 16.67], [-16.64, 3.93, 16.67], [-16.3, 4.72, 18.04], [-18.65, 0.91, 18.04], [-14.64, 5.02, 18.04], [-16.98, 0.62, 18.04], [-16.64, 3.93, 19.4], [-14.3, 1.71, 19.4], [-14.07, 3.76, 19.64], [-16.43, 1.88, 19.63], [-16.41, 4.7, 21.32], [-14.01, 0.93, 21.28], [-14.28, 4.55, 21.55], [-16.69, 1.09, 21.49], [-16.29, 1.87, 22.84], [-18.65, 3.73, 22.9], [-14.63, 2.19, 22.79], [-16.99, 3.4, 22.87], [-16.51, 1.03, 24.2], [-14.32, 4.49, 24.26], [-14.14, 0.89, 24.37], [-16.41, 4.59, 24.47], [-9.36, 3.24, 36.09], [-9.33, 0.4, 36.36], [-10.52, 4.92, 33.88], [-7.81, 3.69, 33.86], [-8.95, 2.52, 31.57], [-8.95, 5.34, 31.57], [-10.06, 4.1, 29.3], [-7.36, 3.06, 29.21], [-8.81, 2.02, 27.1], [-8.69, 4.82, 26.95], [-6.68, 4.85, 36.09], [-6.65, 2.01, 36.36], [-7.84, 0.9, 33.88], [-5.13, 5.3, 33.86], [-6.27, 4.13, 31.57], [-6.27, 1.32, 31.57], [-7.41, 0.22, 29.28], [-4.81, 4.6, 29.13], [-5.36, 3.89, 26.42], [-6.15, 1.16, 26.92], [-4.01, 0.82, 36.09], [-3.97, 3.62, 36.36], [-5.16, 2.51, 33.88], [-2.46, 1.28, 33.86], [-3.6, 0.11, 31.57], [-3.6, 2.93, 31.57], [-4.66, 1.78, 29.2], [-2.07, 0.56, 29.35], [-2.95, 5.02, 27.09], [-3.08, 2.2, 26.66], [-17.4, 4.04, 36.09], [-17.36, 1.2, 36.36], [-18.55, 0.09, 33.88], [-15.85, 4.5, 33.86], [-16.99, 3.33, 31.57], [-16.99, 0.51, 31.57], [-18.15, 4.97, 29.31], [-15.39, 3.79, 29.19], [-16.61, 2.7, 26.93], [-16.64, 5.56, 27.06], [-1.33, 2.43, 36.09], [-1.3, 5.23, 36.36], [-2.48, 4.12, 33.88], [-18.52, 2.89, 33.86], [-0.92, 1.72, 31.57], [-0.92, 4.54, 31.57], [-2.02, 3.33, 29.21], [-18.07, 2.21, 29.29], [-0.5, 1.04, 27.15], [-0.43, 3.82, 26.73], [-14.72, 0.02, 36.09], [-14.69, 2.81, 36.36], [-15.88, 1.7, 33.88], [-13.17, 0.47, 33.86], [-14.31, 4.94, 31.57], [-14.31, 2.12, 31.57], [-15.42, 0.96, 29.34], [-12.81, 5.33, 29.15], [-14.0, 4.38, 26.57], [-14.01, 1.64, 27.0], [-12.04, 1.63, 36.09], [-12.01, 4.42, 36.36], [-13.2, 3.31, 33.88], [-10.49, 2.08, 33.86], [-11.63, 0.91, 31.57], [-11.63, 3.73, 31.57], [-12.73, 2.53, 29.32], [-10.16, 1.3, 29.3], [-11.38, 0.5, 26.89], [-11.37, 3.27, 26.89]], "relaxed_positions_A": [[-11.68, 1.9, 6.84], [-9.34, 3.74, 6.84], [-9.59, 1.73, 6.94], [-11.93, 3.91, 6.94], [-11.61, 4.71, 8.31], [-13.96, 0.93, 8.31], [-9.95, 5.02, 8.34], [-12.29, 0.61, 8.33], [-11.95, 3.92, 9.7], [-9.6, 1.71, 9.7], [-9.38, 3.76, 9.93], [-11.73, 1.88, 9.93], [-11.72, 4.7, 11.6], [-9.38, 0.94, 11.6], [-9.61, 4.53, 11.82], [-11.95, 1.11, 11.82], [-11.62, 1.91, 13.19], [-13.96, 3.73, 13.19], [-9.95, 2.2, 13.19], [-12.3, 3.44, 13.19], [-11.95, 1.11, 14.55], [-9.61, 4.53, 14.55], [-9.38, 0.94, 14.77], [-11.72, 4.7, 14.77], [-11.72, 1.88, 16.45], [-9.38, 3.75, 16.45], [-9.61, 1.71, 16.67], [-11.95, 3.93, 16.67], [-11.62, 4.72, 18.04], [-13.96, 0.91, 18.04], [-9.95, 5.02, 18.04], [-12.3, 0.62, 18.04], [-11.95, 3.93, 19.4], [-9.61, 1.71, 19.4], [-9.38, 3.75, 19.61], [-11.71, 1.89, 19.6], [-11.73, 4.69, 21.3], [-9.42, 0.93, 21.32], [-9.63, 4.5, 21.49], [-11.91, 1.12, 21.5], [-11.61, 1.89, 22.9], [-13.94, 3.72, 22.9], [-9.95, 2.2, 22.94], [-12.28, 3.43, 22.9], [-12.01, 1.05, 24.21], [-9.55, 4.61, 24.2], [-9.36, 1.0, 24.54], [-11.67, 4.7, 24.46], [-6.99, 1.9, 6.84], [-4.65, 3.74, 6.84], [-4.9, 1.73, 6.94], [-7.24, 3.91, 6.94], [-6.93, 4.71, 8.31], [-9.27, 0.93, 8.31], [-5.26, 5.02, 8.34], [-7.6, 0.61, 8.33], [-7.26, 3.92, 9.7], [-4.92, 1.71, 9.7], [-4.7, 3.76, 9.93], [-7.04, 1.88, 9.93], [-7.04, 4.7, 11.6], [-4.69, 0.94, 11.6], [-4.92, 4.53, 11.82], [-7.27, 1.11, 11.82], [-6.93, 1.91, 13.19], [-9.27, 3.73, 13.19], [-5.27, 2.2, 13.19], [-7.61, 3.44, 13.19], [-7.27, 1.11, 14.55], [-4.92, 4.53, 14.55], [-4.69, 0.94, 14.77], [-7.04, 4.7, 14.77], [-7.04, 1.88, 16.45], [-4.69, 3.75, 16.45], [-4.92, 1.71, 16.67], [-7.27, 3.93, 16.67], [-6.93, 4.72, 18.04], [-9.27, 0.91, 18.04], [-5.27, 5.02, 18.04], [-7.61, 0.62, 18.04], [-7.27, 3.93, 19.4], [-4.92, 1.71, 19.4], [-4.7, 3.76, 19.63], [-7.05, 1.88, 19.62], [-7.04, 4.7, 21.3], [-4.66, 0.94, 21.29], [-4.9, 4.55, 21.57], [-7.3, 1.09, 21.51], [-6.95, 1.89, 22.86], [-9.28, 3.73, 22.87], [-5.28, 2.19, 22.83], [-7.62, 3.42, 22.84], [-7.24, 1.08, 24.23], [-5.09, 4.48, 24.28], [-4.85, 0.89, 24.41], [-7.19, 4.67, 24.44], [-2.31, 1.9, 6.84], [-18.71, 3.74, 6.84], [-0.22, 1.73, 6.94], [-2.56, 3.91, 6.94], [-2.24, 4.71, 8.31], [-4.58, 0.93, 8.31], [-0.57, 5.02, 8.34], [-2.92, 0.61, 8.33], [-2.58, 3.92, 9.7], [-0.23, 1.71, 9.7], [-0.01, 3.76, 9.93], [-2.35, 1.88, 9.93], [-2.35, 4.7, 11.6], [-0.01, 0.94, 11.6], [-0.24, 4.53, 11.82], [-2.58, 1.11, 11.82], [-2.24, 1.91, 13.19], [-4.59, 3.73, 13.19], [-0.58, 2.2, 13.19], [-2.92, 3.44, 13.19], [-2.58, 1.11, 14.55], [-0.24, 4.53, 14.55], [-0.01, 0.94, 14.77], [-2.35, 4.7, 14.77], [-2.35, 1.88, 16.45], [-0.01, 3.75, 16.45], [-0.24, 1.71, 16.67], [-2.58, 3.93, 16.67], [-2.24, 4.72, 18.04], [-4.59, 0.91, 18.04], [-0.58, 5.02, 18.04], [-2.92, 0.62, 18.04], [-2.58, 3.93, 19.4], [-0.24, 1.71, 19.4], [-0.01, 3.75, 19.62], [-2.34, 1.89, 19.62], [-2.38, 4.69, 21.33], [-0.08, 0.94, 21.35], [-0.27, 4.48, 21.53], [-2.53, 1.14, 21.54], [-2.28, 1.92, 22.96], [-4.62, 3.71, 22.93], [-0.6, 2.2, 23.03], [-2.95, 3.46, 22.97], [-2.78, 1.08, 24.24], [-0.21, 4.64, 24.23], [-18.56, 1.0, 24.58], [-2.29, 4.76, 24.5], [-16.37, 1.9, 6.84], [-14.02, 3.74, 6.84], [-14.28, 1.73, 6.94], [-16.62, 3.91, 6.94], [-16.3, 4.71, 8.31], [-18.64, 0.93, 8.31], [-14.63, 5.02, 8.34], [-16.98, 0.61, 8.33], [-16.64, 3.92, 9.7], [-14.29, 1.71, 9.7], [-14.07, 3.76, 9.93], [-16.41, 1.88, 9.93], [-16.41, 4.7, 11.6], [-14.07, 0.94, 11.6], [-14.3, 4.53, 11.82], [-16.64, 1.11, 11.82], [-16.3, 1.91, 13.19], [-18.65, 3.73, 13.19], [-14.64, 2.2, 13.19], [-16.98, 3.44, 13.19], [-16.64, 1.11, 14.55], [-14.3, 4.53, 14.55], [-14.07, 0.94, 14.77], [-16.41, 4.7, 14.77], [-16.41, 1.88, 16.45], [-14.07, 3.75, 16.45], [-14.3, 1.71, 16.67], [-16.64, 3.93, 16.67], [-16.3, 4.72, 18.04], [-18.65, 0.91, 18.04], [-14.64, 5.02, 18.04], [-16.98, 0.62, 18.04], [-16.64, 3.93, 19.4], [-14.3, 1.71, 19.4], [-14.07, 3.76, 19.63], [-16.43, 1.88, 19.63], [-16.42, 4.7, 21.31], [-14.01, 0.94, 21.27], [-14.29, 4.56, 21.56], [-16.69, 1.1, 21.52], [-16.29, 1.89, 22.87], [-18.66, 3.73, 22.92], [-14.63, 2.2, 22.81], [-16.99, 3.41, 22.9], [-16.51, 1.06, 24.24], [-14.3, 4.5, 24.28], [-14.12, 0.91, 24.38], [-16.38, 4.62, 24.46], [-9.42, 3.35, 36.09], [-9.39, 0.51, 36.35], [-10.58, 5.03, 33.88], [-7.87, 3.8, 33.86], [-9.01, 2.63, 31.56], [-9.01, 5.45, 31.56], [-10.12, 4.21, 29.27], [-7.39, 3.09, 29.23], [-8.77, 1.95, 27.1], [-8.61, 4.76, 26.96], [-6.74, 4.96, 36.09], [-6.71, 2.12, 36.35], [-7.9, 1.01, 33.88], [-5.19, 5.41, 33.86], [-6.33, 4.24, 31.56], [-6.33, 1.43, 31.56], [-7.42, 0.26, 29.27], [-4.81, 4.67, 29.07], [-5.17, 3.85, 26.35], [-6.1, 1.2, 26.92], [-4.07, 0.93, 36.09], [-4.03, 3.73, 36.35], [-5.22, 2.62, 33.88], [-2.51, 1.39, 33.86], [-3.66, 0.22, 31.56], [-3.66, 3.04, 31.56], [-4.66, 1.87, 29.19], [-2.1, 0.64, 29.33], [-2.79, 4.91, 27.12], [-2.96, 2.1, 26.6], [-17.46, 4.15, 36.09], [-17.42, 1.31, 36.35], [-18.61, 0.2, 33.88], [-15.91, 4.61, 33.86], [-17.05, 3.44, 31.56], [-17.05, 0.62, 31.56], [-18.17, 5.04, 29.33], [-15.41, 3.78, 29.18], [-16.54, 2.55, 26.83], [-16.59, 5.42, 27.08], [-1.39, 2.54, 36.09], [-1.36, 5.34, 36.35], [-2.54, 4.23, 33.88], [-18.58, 3.0, 33.86], [-0.98, 1.83, 31.56], [-0.98, 4.65, 31.56], [-1.99, 3.4, 29.25], [-18.08, 2.28, 29.25], [-0.43, 0.96, 27.16], [-0.32, 3.72, 26.62], [-14.78, 0.13, 36.09], [-14.75, 2.92, 36.35], [-15.94, 1.81, 33.88], [-13.23, 0.58, 33.86], [-14.37, 5.05, 31.56], [-14.37, 2.23, 31.56], [-15.45, 0.97, 29.34], [-12.84, 5.38, 29.18], [-13.9, 4.26, 26.52], [-13.94, 1.51, 27.03], [-12.1, 1.74, 36.09], [-12.07, 4.53, 36.35], [-13.26, 3.42, 33.88], [-10.55, 2.19, 33.86], [-11.69, 1.02, 31.56], [-11.69, 3.84, 31.56], [-12.76, 2.59, 29.3], [-10.17, 1.4, 29.31], [-11.27, 0.36, 26.96], [-11.3, 3.16, 26.86]], "largest_force_eV_per_A": 0.038}, "run_times": ["structure search with the learned potential PET-MAD and D3 (262 atoms): 1,106 s on 16 vCPUs (AMD EPYC).", "r²SCAN+rVV10 potentials and edges of a bulk crystal in our DFT code (12 atoms): 14 s on 16 vCPUs (Intel Xeon).", "HSE06 band edges of a bulk crystal in our DFT code (12 atoms): 14 s on 16 vCPUs (AMD EPYC).", "r²SCAN+rVV10 relaxation of a slab in our DFT code, 3 runs (70 to 262 atoms): 148 to 2,370 s each on 16 vCPUs (AMD EPYC).", "r²SCAN+rVV10 single point of a slab in our DFT code, 3 runs (70 to 262 atoms): 88 to 657 s each on 16 vCPUs (AMD EPYC)."]}